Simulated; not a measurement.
{"series": "Core-level shifts of As in monoclinic HfO₂", "what_changes": "its site, its partner and the charge", "about": "These values are gathered from the members' own records, and the series may have further members that aren't given here. A pair of members is compared in the methods that have both. The methods disagree on it if two put it in opposite orders, each by more than any stated margin, and it's otherwise too close to tell if one is within that margin. Signs are counted likewise. A percentage is null where the mean size is within the margin. Agreement between methods doesn't show that they're right.", "quantities": [{"quantity": "its As 3d shift, against the line of As_Hf(+1) in the same crystal, in eV", "methods_and_checks": ["Each is a ΔSCF shift in VASP, with a whole core hole, on r²SCAN's structure in a cell of 144 sites, and is positive for a higher binding energy. A small v is a vacancy. This method missed its lab check: r²SCAN's shifts of hosts' atoms were a mean 56% off those measured for the same bonds at surfaces, at interfaces and in films, mostly too large at charged defects and too small at neutral ones, and its shifts of guests were 89% off. That of Si–H in silicon had the wrong sign, and no metal's line was checked. This PAW file for As freezes the shallow 3d shell that holds the hole, which can put its shifts off, above all beside O or F. "], "members": [{"member": "As_Hf(-1)", "note": "The As has 3 O at 1.83 to 1.87 Å.", "r²SCAN": -1.82, "HSE06": -1.79, "PBEsol": -1.67}, {"member": "As_O(+1)", "note": "The As has 2 O at 1.98 to 2.49 Å and 3 Hf at 2.50 to 2.61 Å. The empty site of O is of kind 2 of 2, which has 3 Hf at 2.04 to 2.14 Å in the perfect crystal.", "r²SCAN": -4.16, "HSE06": -4.15, "PBEsol": -3.73}, {"member": "As_O(-1)", "note": "The As has 5 Hf at 2.43 to 3.07 Å and 8 O at 2.73 to 3.07 Å. A list of an atom's neighbours stops at twelve or fourteen, and may skip mere contacts, so more atoms can lie within its range of lengths. The site of O that holds As is of kind 2 of 2, which has 3 Hf at 2.04 to 2.14 Å in the perfect crystal.", "r²SCAN": -6.65, "HSE06": -6.74, "PBEsol": -6.03}], "agreement": {"margin": 0.1, "all methods": {"on_each_member's_sign": {"agree": 3, "disagree": 0}, "on_each_pair's_order": {"agree": 3, "disagree": 0}}, "HSE06 against r²SCAN": {"on_each_member's_sign": {"agree": 3, "disagree": 0}, "on_each_pair's_order": {"agree": 3, "disagree": 0}, "mean_difference": -0.0167, "mean_absolute_difference_as_percent_of_the_mean_size": 1.0, "mean_absolute_difference_in_changes_between_members_as_percent_of_their_mean_size": 2.5}, "PBEsol against r²SCAN": {"on_each_member's_sign": {"agree": 3, "disagree": 0}, "on_each_pair's_order": {"agree": 3, "disagree": 0}, "mean_difference": 0.4, "mean_absolute_difference_as_percent_of_the_mean_size": 9.5, "mean_absolute_difference_in_changes_between_members_as_percent_of_their_mean_size": 9.7}}}]}